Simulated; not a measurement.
{"material": "Pnma LaYO₃(001) on F-43m SiC(110)", "family": "junctions of semiconductors and insulators", "design": {"substrate": "SiC", "film": "LaYO3", "fit": 1}, "method": "One abrupt interface between two stoichiometric slabs in vacuum, at 0 K, with the film strained to the substrate. Indices are on the axes of each space group's standard setting. Each crystal was relaxed beforehand in r²SCAN+rVV10 in VASP. The learned potential PET-MAD ranked its faces and endings, and with D3 chose the arrangement, and but for magnetic metals and some other magnets set the film's thinning and inner displacements and each slab's far face, which DFT holds as they are. r²SCAN+rVV10 in our DFT code (PAW, 480 eV, dipole correction) relaxed up to 6 Å on each side of the interface, and the same atoms of each slab alone, for up to three pairs of endings. The values are those of the pair with the highest work of separation less the cost of its two cuts, which is the potential's less what the bare slabs gain in DFT. Band edges are those of the unstrained bulk crystals in HSE06, plus any spin–orbit shift from r²SCAN in VASP, lined up by the atoms' potentials in each slab's middle, and followed to the interface along any field there.", "check_against_measurements": {"summary": "The valence offsets were compared with published measurements on 103 pairs, whatever face was measured, and the conduction offsets on 40, many of them derived from measured gaps. They were 0.91 and 0.93 eV off (root mean square). Half of the valence offsets were within 0.38 eV, but 19 missed by over 1 eV, and the worst by 3.9 eV. Sorted afterwards, those with a face that is said to be made neutral by a partly filled plane, or with a warning of a field, did no better than predicting no change, and those with a gap of over 6 eV were about 1.2 eV off. The work and the dipole are unchecked. About a fifth of the library was added after this comparison: most of its magnets, ordered alloys and semimetals, every crystal of over 24 atoms, and those with Pr, Nd or a noble gas.", "properties": {"valence offset": {"bar": "missed, with a mean error in a change of 0.92 eV, against a bar of 0.35 and 1.76 for predicting no change", "least_change_taken_as_resolved": "0.95 eV"}, "conduction offset": {"bar": "missed, with a mean error in a change of 0.70 eV, against a bar of 0.35 and 1.42 for predicting no change", "least_change_taken_as_resolved": "0.95 eV"}}}, "known_limit": "Our DFT code often warns that a k-mesh, which is shifted off Γ, lacks the crystal's symmetry. For 107 bulk crystals with that warning, the HSE06 gaps were within 0.1 eV of VASP's. Its effect on the slabs is untested.", "warnings": ["Nothing tests how far the two crystals would react in time, or whether this interface could be grown. Other faces, endings or oxygen contents can give very different values."], "substrate": {"formula": "SiC", "space_group": "F-43m", "lattice_lengths_A": [4.35, 4.35, 4.35], "face": "(110)", "cells_in_the_ending": 1, "outer_planes_before_relaxing": "SiC, SiC at 1.5 Å", "on_the_relaxed_bare_face": "each element's outermost atom lies at a depth of 0.0 Å for C and 0.2 Å for Si", "hse06_gap_eV": 2.22, "r2scan_rvv10_gap_without_spin_orbit_coupling_eV": 1.68, "spin_orbit_coupling_included": false, "bare_ionisation_energy_eV": 6.71, "bare_electron_affinity_eV": 4.49}, "film": {"formula": "LaYO3", "space_group": "Pnma", "lattice_lengths_A": [6.075, 8.487, 5.868], "face": "(001)", "cells_in_the_ending": 1, "outer_planes_before_relaxing": "O₂, O at 0.4 Å, La₂Y₂ at 1.1 Å, O at 1.9 Å", "on_the_relaxed_bare_face": "each element's outermost atom lies at a depth of 0.0 Å for O, 0.4 Å for La and 0.7 Å for Y", "note": "The lattice lengths are the unstrained crystal's, and the bare levels the strained film's.", "hse06_gap_eV": 6.36, "r2scan_rvv10_gap_without_spin_orbit_coupling_eV": 4.99, "spin_orbit_coupling_included": true, "bare_ionisation_energy_eV": 6.11, "bare_electron_affinity_eV": -0.24}, "fit": "1 cell of LaYO₃(001) on 4 of SiC(110), with [100] along [1-10], in 53.5 Å² and 166 atoms; the film is strained by +2.5% and +1.3% in the plane and −1.6% along its normal", "values": {"valence_offset_eV": -1.68, "conduction_offset_eV": 2.46, "work_of_separation_J_per_m2": 2.42, "shortest_distance_across_A": 1.66, "interface_dipole_eV": -2.28, "alignment": "straddling (type I), with the lower conduction edge in SiC and the higher valence edge in SiC"}, "standard_errors": {}, "definitions": {"valence_offset_eV": "The film's valence edge less the substrate's.", "conduction_offset_eV": "The film's conduction edge less the substrate's.", "work_of_separation_J_per_m2": "The energy to part the interface into two relaxed slabs, with the film still strained.", "shortest_distance_across_A": "The shortest distance between an atom of the substrate and one of the film.", "interface_dipole_eV": "How far joining raises the film's levels against the substrate's, from where a common vacuum level puts them."}, "search": ["the learned potential PET-MAD, with D3's dispersion, relaxed 32 placings, and has a work of separation of 2.47 J/m² for this one", "SiC ends, before relaxing and in one cell of its face, in SiC, SiC at 1.5 Å", "LaYO₃ ends, before relaxing and in one cell of its face, in O₂, O at 0.4 Å, La₂Y₂ at 1.1 Å, O at 1.9 Å"], "other_endings": [], "bonding": "shortest distance across 1.66 Å (O–Si, the film's atom first); contacts within 1.17 times their covalent radii and 0.7 Å of both atoms' shortest: O–Si 3.7 per nm² at 1.66–1.68 Å, La–C 3.7 per nm² at 2.64–2.73 Å, Y–C 3.7 per nm² at 3.03–3.05 Å, Y–Si 3.7 per nm² at 3.35–3.37 Å", "structure": {"cell_A": [[6.152, 0.0, 0.0], [0.0, 8.701, 0.0], [0.0, 0.0, 51.2]], "symbols": "Si C Si C Si C Si C Si C Si C Si C Si C Si C Si C Si C Si C Si C Si C Si C Si C Si C Si C Si C Si C Si C Si C Si C Si C Si C Si C Si C Si C Si C Si C Si C Si C Si C Si C Si C Si C Si C Si C Si C Si C Si C Si C Si C Si C Si C Si C Si C Si C O O O La Y Y La O O O O O O La Y Y La O O O O O O La Y Y La O O O O O O La Y Y La O O O O O O La Y Y La O O O O O O La Y Y La O O O O O O La Y Y La O O O", "substrate_atoms": 96, "positions_from_the_learned_potential_A": [[1.53, 1.95, 7.06], [6.15, 1.13, 6.82], [6.15, 0.0, 8.29], [1.54, 3.29, 8.33], [1.54, 2.17, 9.9], [6.15, 1.08, 9.87], [6.15, 0.0, 11.41], [1.54, 3.27, 11.42], [1.54, 2.18, 12.95], [0.0, 1.09, 12.95], [0.0, 0.0, 14.49], [1.54, 3.26, 14.49], [1.54, 2.18, 16.03], [0.0, 1.09, 16.03], [0.0, 0.0, 17.57], [1.54, 3.26, 17.57], [1.54, 2.18, 19.11], [0.0, 1.09, 19.11], [0.0, 8.7, 20.65], [1.54, 3.26, 20.65], [1.54, 2.17, 22.21], [0.0, 1.11, 22.19], [6.13, 0.0, 23.7], [1.55, 3.29, 23.71], [1.53, 6.3, 7.06], [6.15, 5.48, 6.82], [6.15, 4.35, 8.29], [1.54, 7.64, 8.33], [1.54, 6.52, 9.9], [6.15, 5.43, 9.87], [6.15, 4.35, 11.41], [1.54, 7.62, 11.42], [1.54, 6.53, 12.95], [0.0, 5.44, 12.95], [0.0, 4.35, 14.49], [1.54, 7.61, 14.49], [1.54, 6.53, 16.03], [0.0, 5.44, 16.03], [0.0, 4.35, 17.57], [1.54, 7.61, 17.57], [1.53, 6.53, 19.11], [6.15, 5.44, 19.11], [0.0, 4.35, 20.65], [1.53, 7.6, 20.65], [1.52, 6.53, 22.24], [0.0, 5.43, 22.23], [6.13, 4.24, 23.71], [1.51, 7.7, 23.7], [4.61, 1.95, 7.06], [3.07, 1.13, 6.82], [3.08, 0.0, 8.29], [4.61, 3.29, 8.33], [4.61, 2.17, 9.9], [3.07, 1.08, 9.87], [3.08, 0.0, 11.41], [4.61, 3.27, 11.42], [4.61, 2.18, 12.95], [3.08, 1.09, 12.95], [3.08, 0.0, 14.49], [4.61, 3.26, 14.49], [4.61, 2.18, 16.03], [3.08, 1.09, 16.03], [3.08, 0.0, 17.57], [4.61, 3.26, 17.57], [4.62, 2.18, 19.1], [3.08, 1.09, 19.09], [3.07, 8.69, 20.6], [4.61, 3.27, 20.63], [4.62, 2.17, 22.17], [3.08, 1.1, 22.15], [3.08, 8.45, 23.39], [4.61, 3.23, 23.66], [4.61, 6.3, 7.06], [3.07, 5.48, 6.82], [3.08, 4.35, 8.29], [4.61, 7.64, 8.33], [4.61, 6.52, 9.9], [3.07, 5.43, 9.87], [3.08, 4.35, 11.41], [4.61, 7.62, 11.42], [4.61, 6.53, 12.95], [3.08, 5.44, 12.95], [3.08, 4.35, 14.49], [4.61, 7.61, 14.49], [4.61, 6.53, 16.03], [3.08, 5.44, 16.03], [3.08, 4.35, 17.57], [4.61, 7.61, 17.57], [4.62, 6.53, 19.1], [3.08, 5.45, 19.09], [3.07, 4.35, 20.6], [4.62, 7.61, 20.64], [4.64, 6.52, 22.2], [3.08, 5.47, 22.17], [3.08, 4.09, 23.38], [4.63, 7.63, 23.7], [4.01, 4.91, 44.38], [4.01, 0.15, 44.37], [2.37, 2.53, 43.77], [5.05, 6.88, 43.72], [1.99, 0.36, 43.52], [1.99, 4.7, 43.52], [4.7, 2.53, 43.83], [1.33, 6.88, 43.35], [6.11, 4.02, 42.55], [6.11, 1.04, 42.54], [2.75, 4.46, 41.57], [2.75, 0.6, 41.57], [4.51, 6.88, 41.52], [1.41, 2.53, 40.93], [4.85, 0.37, 40.77], [4.85, 4.69, 40.77], [2.12, 6.88, 40.58], [5.17, 2.53, 40.03], [0.52, 5.36, 39.61], [0.52, 8.4, 39.61], [3.59, 5.36, 38.99], [3.59, 8.41, 38.99], [2.11, 2.53, 38.61], [5.14, 6.88, 37.98], [1.75, 0.35, 37.85], [1.74, 4.71, 37.86], [4.5, 2.53, 37.73], [1.38, 6.88, 37.1], [6.05, 4.06, 36.73], [6.06, 1.01, 36.72], [2.97, 4.06, 36.1], [2.98, 1.01, 36.1], [4.46, 6.88, 35.72], [1.43, 2.53, 35.1], [4.82, 0.35, 34.97], [4.82, 4.71, 34.97], [2.06, 6.88, 34.84], [5.19, 2.53, 34.21], [0.52, 5.36, 33.84], [0.52, 8.4, 33.84], [3.59, 5.36, 33.21], [3.59, 8.41, 33.21], [2.11, 2.53, 32.84], [5.14, 6.88, 32.21], [1.75, 0.35, 32.08], [1.74, 4.71, 32.08], [4.5, 2.53, 31.95], [1.38, 6.88, 31.32], [6.05, 4.06, 30.95], [6.06, 1.01, 30.95], [3.08, 4.09, 30.36], [3.09, 1.0, 30.37], [4.53, 6.89, 29.73], [1.46, 2.52, 29.32], [4.88, 0.38, 29.17], [4.88, 4.68, 29.16], [2.0, 6.84, 29.08], [5.23, 2.54, 28.43], [0.88, 4.82, 28.37], [0.87, 0.2, 28.38], [3.86, 5.1, 27.13], [3.91, 0.08, 27.07], [2.26, 2.51, 26.92], [5.15, 6.89, 26.15], [1.78, 0.32, 26.41], [1.79, 4.68, 26.41], [4.58, 2.45, 26.26], [1.35, 6.88, 26.71], [6.05, 4.87, 25.23], [6.07, 0.73, 25.2]], "relaxed_positions_A": [[1.53, 1.95, 7.06], [6.15, 1.13, 6.82], [6.15, 0.0, 8.29], [1.54, 3.29, 8.33], [1.54, 2.17, 9.9], [6.15, 1.08, 9.87], [6.15, 0.0, 11.41], [1.54, 3.27, 11.42], [1.54, 2.18, 12.95], [0.0, 1.09, 12.95], [0.0, 0.0, 14.49], [1.54, 3.26, 14.49], [1.54, 2.18, 16.03], [0.0, 1.09, 16.03], [0.0, 0.0, 17.57], [1.54, 3.26, 17.57], [1.53, 2.18, 19.11], [0.0, 1.09, 19.11], [0.01, 8.7, 20.66], [1.54, 3.26, 20.65], [1.54, 2.18, 22.23], [0.0, 1.11, 22.2], [6.14, -0.0, 23.71], [1.56, 3.29, 23.74], [1.53, 6.3, 7.06], [6.15, 5.48, 6.82], [6.15, 4.35, 8.29], [1.54, 7.64, 8.33], [1.54, 6.52, 9.9], [6.15, 5.43, 9.87], [6.15, 4.35, 11.41], [1.54, 7.62, 11.42], [1.54, 6.53, 12.95], [0.0, 5.44, 12.95], [0.0, 4.35, 14.49], [1.54, 7.61, 14.49], [1.54, 6.53, 16.03], [0.0, 5.44, 16.03], [0.0, 4.35, 17.57], [1.54, 7.61, 17.57], [1.53, 6.53, 19.11], [6.15, 5.44, 19.11], [0.01, 4.36, 20.66], [1.53, 7.6, 20.66], [1.52, 6.53, 22.26], [0.0, 5.44, 22.24], [6.13, 4.24, 23.72], [1.53, 7.69, 23.74], [4.61, 1.95, 7.06], [3.07, 1.13, 6.82], [3.08, 0.0, 8.29], [4.61, 3.29, 8.33], [4.61, 2.17, 9.9], [3.07, 1.08, 9.87], [3.08, 0.0, 11.41], [4.61, 3.27, 11.42], [4.61, 2.18, 12.95], [3.08, 1.09, 12.95], [3.08, 0.0, 14.49], [4.61, 3.26, 14.49], [4.61, 2.18, 16.03], [3.08, 1.09, 16.03], [3.08, 0.0, 17.57], [4.61, 3.26, 17.57], [4.62, 2.18, 19.1], [3.08, 1.09, 19.1], [3.07, 8.68, 20.61], [4.62, 3.27, 20.64], [4.62, 2.17, 22.18], [3.08, 1.1, 22.16], [3.08, 8.47, 23.41], [4.6, 3.24, 23.68], [4.61, 6.3, 7.06], [3.07, 5.48, 6.82], [3.08, 4.35, 8.29], [4.61, 7.64, 8.33], [4.61, 6.52, 9.9], [3.07, 5.43, 9.87], [3.08, 4.35, 11.41], [4.61, 7.62, 11.42], [4.61, 6.53, 12.95], [3.08, 5.44, 12.95], [3.08, 4.35, 14.49], [4.61, 7.61, 14.49], [4.61, 6.53, 16.03], [3.08, 5.44, 16.03], [3.08, 4.35, 17.57], [4.61, 7.61, 17.57], [4.62, 6.53, 19.11], [3.08, 5.45, 19.1], [3.08, 4.35, 20.61], [4.62, 7.61, 20.65], [4.64, 6.52, 22.21], [3.08, 5.47, 22.17], [3.09, 4.11, 23.39], [4.63, 7.63, 23.7], [4.0, 4.9, 44.41], [4.01, 0.14, 44.4], [2.37, 2.52, 43.8], [5.04, 6.87, 43.75], [1.98, 0.35, 43.55], [1.98, 4.7, 43.55], [4.7, 2.52, 43.86], [1.32, 6.87, 43.38], [6.1, 4.02, 42.58], [6.1, 1.04, 42.57], [2.74, 4.45, 41.6], [2.74, 0.59, 41.6], [4.51, 6.87, 41.55], [1.4, 2.52, 40.95], [4.84, 0.36, 40.8], [4.84, 4.68, 40.8], [2.12, 6.87, 40.61], [5.16, 2.52, 40.06], [0.51, 5.35, 39.64], [0.51, 8.4, 39.64], [3.58, 5.35, 39.02], [3.59, 8.4, 39.02], [2.1, 2.52, 38.64], [5.13, 6.87, 38.01], [1.74, 0.35, 37.88], [1.74, 4.7, 37.89], [4.5, 2.52, 37.76], [1.37, 6.87, 37.13], [6.04, 4.05, 36.76], [6.05, 1.0, 36.75], [2.96, 4.05, 36.13], [2.97, 1.0, 36.13], [4.45, 6.87, 35.75], [1.42, 2.52, 35.13], [4.82, 0.35, 35.0], [4.81, 4.7, 35.0], [2.06, 6.87, 34.87], [5.18, 2.52, 34.24], [0.51, 5.35, 33.86], [0.51, 8.4, 33.86], [3.58, 5.35, 33.24], [3.59, 8.4, 33.24], [2.1, 2.52, 32.86], [5.13, 6.87, 32.24], [1.74, 0.35, 32.11], [1.74, 4.7, 32.11], [4.5, 2.52, 31.98], [1.37, 6.87, 31.35], [6.04, 4.05, 30.98], [6.05, 1.0, 30.98], [3.07, 4.09, 30.4], [3.08, 0.98, 30.41], [4.53, 6.88, 29.77], [1.45, 2.52, 29.34], [4.87, 0.37, 29.21], [4.87, 4.67, 29.19], [2.0, 6.84, 29.09], [5.2, 2.53, 28.46], [0.86, 4.82, 28.4], [0.85, 0.19, 28.4], [3.84, 5.11, 27.17], [3.89, 0.06, 27.13], [2.24, 2.5, 26.98], [5.13, 6.88, 26.18], [1.76, 0.32, 26.44], [1.77, 4.67, 26.44], [4.58, 2.43, 26.29], [1.35, 6.87, 26.75], [6.04, 4.87, 25.25], [6.05, 0.7, 25.23]], "largest_force_eV_per_A": 0.074}, "run_times": ["structure search with the learned potential PET-MAD and D3 (166 atoms): 503 s on 16 vCPUs (AMD EPYC).", "r²SCAN+rVV10 potentials and edges of a bulk crystal in our DFT code, 2 runs (2 to 20 atoms): 6 to 8 s each on 16 vCPUs (AMD EPYC, Intel Xeon).", "HSE06 band edges of a bulk crystal in our DFT code (2 atoms): 8 s on 16 vCPUs (Intel Xeon).", "HSE06 band edges of a bulk crystal in our DFT code (20 atoms): 29 s on 60 vCPUs (AMD EPYC).", "r²SCAN+rVV10 relaxation of a slab in our DFT code, 3 runs (70 to 166 atoms): 50 to 476 s each on 16 vCPUs (AMD EPYC).", "r²SCAN+rVV10 single point of a slab in our DFT code, 3 runs (70 to 166 atoms): 39 to 153 s each on 16 vCPUs (AMD EPYC)."]}